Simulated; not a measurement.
{"series": "Adsorption of compounds of C on bare α-quartz SiO₂(0001), closed by siloxane bridges", "what_changes": "the ligands", "about": "These values are gathered from the members' own records, and the series may have further members that aren't given here. A pair of members is compared in the methods that have both. The methods disagree on it if two put it in opposite orders, each by more than any stated margin, and it's otherwise too close to tell if one is within that margin. Signs are counted likewise. A percentage is null where the mean size is within the margin. Agreement between methods doesn't show that they're right.", "quantities": [{"quantity": "adsorption energy, in eV", "methods_and_checks": ["Plane-wave PAW DFT, with one adsorbate in a periodic slab's cell. A learned potential proposed the poses, r²SCAN+rVV10 relaxed the best, and the other functionals took its lowest structure, which they relaxed again on metals and left as it was elsewhere, so another form may be lower in them. Each value is for the lowest structure found in which the adsorbate stays whole, counted from the clean slab and the free adsorbate, and is negative for binding. A member that reacted in every start, or in effect in its lowest structure, is missing. Reactions weren't searched for and no barrier was calculated, so a member with no remark on a lower product may be only metastable too. Members can also differ in their cell, as each one's coverage shows, and unlike surfaces in their slab's thickness and in how fully they're ended."], "members": [{"member": "CH4", "note": "0.7 per nm²; no bond to the surface; its class is unchecked against measurements", "r²SCAN+rVV10": -0.12, "rev-vdW-DF2": -0.12, "RPBE-D3": -0.15, "HSE06-D3": -0.15, "ωB97M-V": -0.13}, {"member": "CHF3", "note": "0.7 per nm²; no bond to the surface; its class is unchecked against measurements", "r²SCAN+rVV10": -0.26, "rev-vdW-DF2": -0.21, "RPBE-D3": -0.22, "HSE06-D3": -0.22, "ωB97M-V": -0.26}, {"member": "CF4", "note": "0.7 per nm²; no bond to the surface; its class is unchecked against measurements", "r²SCAN+rVV10": -0.21, "rev-vdW-DF2": -0.16, "RPBE-D3": -0.14, "HSE06-D3": -0.16, "ωB97M-V": -0.21}], "agreement": {"margin": 0.05, "all methods": {"on_each_member's_sign": {"agree": 3, "disagree": 0}, "on_each_pair's_order": {"agree": 1, "disagree": 0, "too_close_to_tell": 2}}, "rev-vdW-DF2 against r²SCAN+rVV10": {"on_each_member's_sign": {"agree": 3, "disagree": 0}, "on_each_pair's_order": {"agree": 1, "disagree": 0, "too_close_to_tell": 2}, "mean_difference": 0.0333, "mean_absolute_difference_as_percent_of_the_mean_size": 16.9, "mean_absolute_difference_in_changes_between_members_as_percent_of_their_mean_size": 35.7}, "RPBE-D3 against r²SCAN+rVV10": {"on_each_member's_sign": {"agree": 3, "disagree": 0}, "on_each_pair's_order": {"agree": 1, "disagree": 0, "too_close_to_tell": 2}, "mean_difference": 0.0267, "mean_absolute_difference_as_percent_of_the_mean_size": 23.7, "mean_absolute_difference_in_changes_between_members_as_percent_of_their_mean_size": 71.4}, "HSE06-D3 against r²SCAN+rVV10": {"on_each_member's_sign": {"agree": 3, "disagree": 0}, "on_each_pair's_order": {"agree": 1, "disagree": 0, "too_close_to_tell": 2}, "mean_difference": 0.02, "mean_absolute_difference_as_percent_of_the_mean_size": 20.3, "mean_absolute_difference_in_changes_between_members_as_percent_of_their_mean_size": 57.1}, "ωB97M-V against r²SCAN+rVV10": {"on_each_member's_sign": {"agree": 3, "disagree": 0}, "on_each_pair's_order": {"agree": 2, "disagree": 0, "too_close_to_tell": 1}, "mean_difference": -0.00333, "mean_absolute_difference_as_percent_of_the_mean_size": 1.7, "mean_absolute_difference_in_changes_between_members_as_percent_of_their_mean_size": 7.1}}}]}